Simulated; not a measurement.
{"film": "amorphous In–Zn oxide (In:Zn = 1:1)", "defect": "an oxygen vacancy", "series": "Oxygen vacancies in amorphous In–Zn oxide (In:Zn = 1:1), from site to site", "method": "Plane-wave PAW DFT in our DFT code, at the one k-point (¼, ¼, ¼) and at the film's own fixed lattice. r²SCAN found the structures, with the middle of a smooth cutoff at 330 eV in the searches and then at 540 eV. HSE06, DD-PBE0 and HISS are single points at those structures, at 510 eV. DD-PBE0 has 1/ε∞ = 0.248 of exact exchange, by the film's calculated ε∞, and HISS is a double range-separated hybrid. An even number of electrons was relaxed without spin, and then tested for a lower magnetic state in r²SCAN, but in the hybrids only at saddles with a narrow gap. \"HSE06, relaxed\" is no single point, but has each structure converged again in HSE06. At each charge DFT relaxed starting structures about the site, and for a full shell that stayed there a learned potential proposed more. The lowest form at the site was taken, which needn't be the lowest in the cell. Where hops were searched, it then settled, step by step, into any lower minimum that it reaches with its electrons kept, either over less than 0.2 eV or, if that minimum is no hop away, by a way no higher than its lowest hop. Values are for the settled form unless they say otherwise. A vacancy lies at that O site of the perfect film which is left over when all O are matched to those by the least movement, so it can move while trapped electrons stay on some of the same metals. An ionised one often settles at another site, and its main level then includes that move. Annealing, which wasn't done, would let an ionised one find lower sites and the glass close up further about it, and so raise its levels. A hop moves an O or H by over 1.5 Å to another site, or changes what an H is bonded to. It keeps any trapped electrons at every minimum and saddle on its way, and in r²SCAN has a barrier back of at least 0.15 eV. Its barrier is r²SCAN's highest saddle over the start, with no zero-point energy or correction for images. Where it has several, those within 0.1 eV of that one were tested too, and some lower ones, as where its prefactor is large. Its rate adds the waiting time over any of them that lengthens the wait by a quarter or more in some method. An untested one may still be the slowest. A rate is along that one way, and counts no time in any minimum but the start. A hop's end may fall further. A single hop may be undone, so these aren't the activation energies of diffusion. Climbing-image nudged elastic bands (NEBs) ran towards the likeliest neighbouring minima. A saddle was sought at each hump, and any that converged was relaxed down both sides, until saddles, or NEBs with no hump, joined the two ends, or a few rounds had run. The lowest hops found are given, with each sort of end in turn. Rates are from harmonic transition-state theory with quantum modes and no thermal expansion, times Skodje and Truhlar's tunnelling factor for a parabolic barrier. A prefactor is one saddle's rate divided by exp(−barrier/kT), so it includes the zero-point energy, which the barrier leaves out. Every method's rate has r²SCAN's prefactor, in which any other mode within 15 cm⁻¹ of zero counts as 15. The modes are the whole cell's, at the lower cutoff. Structures and charges are r²SCAN's. In, Ga and Zn count as bonded to O within 2.65, 2.35 and 2.5 Å, and to H within 2.45, 2.2 and 2.25. A bond to O is broken or made if it passes that by 0.15 Å on both sides. Coordinates are in Å from the O, the vacant site, the H or the middle of two H.", "film's_making": "The film is modelled by 7 cubic, periodic and stoichiometric cells of 162 atoms, with no surface and no hydrogen of their own. A learned potential cooled each from a melt, at 10 K/ps from 1,900 to 700 K, at no pressure. 5 more of this film's cells were dropped for beginning to crystallise. r²SCAN relaxed the cells to zero pressure, though a cube keeps a shear stress of about 1 GPa, and aged them: it put a vacancy (neutral, and +2) or a proton at each O, or a hydride beside each metal atom, relaxed, undid that and relaxed again, and kept any form that was over 0.04 eV lower with no O–O or metal–metal bond. A wider search can still find lower ones. A sputtered or ALD film isn't made so, and its structure may differ.", "known_errors": "At 34 sites r²SCAN's search was repeated with twice the effort and another seed. Of their 50 lowest barriers, 37 stayed within 0.05 eV. The rest moved by a median of 24%, and three several-fold, mostly as the defect began in another form. At the full cutoff and with opposite finite differences, 12 hops' r²SCAN prefactors moved by 0.08 of a decade (root mean square; 20%), but the harmonic approximation itself wasn't tested. Converged again in cells eight times as large, in r²SCAN at the lower cutoff, 61 barriers moved by 0.10 eV (root mean square; 12% of their mean), and most where the defect rearranges the film widely. Nine more had saddles whose filled level lay over r²SCAN's conduction edge or within 0.3 eV of it, and at least four of those ionised. Even with their electrons kept at the defect, the nine fell by 25% on average (17% in HSE06 at those structures), and two by over 75%. At the same structures, 31 r²SCAN barriers differed in VASP by 0.05 eV (root mean square; 6%). Against the RPA at the same structures, 36 barriers of defects with H were on average 12% lower in r²SCAN, and 7 to 8% in HSE06 and DD-PBE0, while HISS's scattered by 12%. For 24 of bare vacancies, the root mean square difference was 5% in HSE06 and DD-PBE0, 10% in r²SCAN and 14% in HISS. ", "lab_check": "We found no measured barrier or rate that is known to be this defect's, so these values are unchecked. Models of films' anneals and transistors' drift that were built on like calculations have missed their tests against measurements.", "cell": {"atoms": "In36 Zn36 O90", "side_Å": 12.76, "film's_density_g/cm³": 6.32}, "site": "cell 4, site 109 (In4), an O that was chosen at random, apart from its cell's others", "charges": [{"charge": "+2", "start": {"vacant_O_site_in_the_perfect_film": {"its_metals_(and_how_many_O_each_has)": "In at 2.09 Å (5 O), In at 2.13 Å (5 O), In at 2.25 Å (5 O), In at 2.26 Å (6 O)", "Bader_charge_e": -1.28, "electron's_potential_energy_over_the_mean_at_O_eV": -0.59}}, "search": "12 relaxations at neighbouring places, 27 NEBs and 29 saddles", "hops": [{"hop": "the vacancy moves", "saddles_on_the_way": 2, "film's_change": {"furthest_move": "O by 3.05 Å", "move_over_0.5_Å": "5 O, 2 In and 2 Zn", "bonds_broken": "4 In–O and 1 Zn–O", "bonds_made": "2 In–O and 3 Zn–O"}, "saddle": {"its_unstable_mode_moves_most": "O", "moving_O's_metals": "In at 2.10 Å (4 O), Zn at 2.25 Å (4 O), In at 2.28 Å (6 O)", "atoms_within_3.5_Å_of_the_moving_O_xyz": "O 0.00 0.00 0.00; In -0.28 -1.51 -1.43; Zn -0.19 1.67 1.51; In 0.41 -1.38 1.77; O -2.05 1.74 0.51; In -2.69 -0.22 0.74; O 0.69 -2.76 0.05; O -1.71 -2.07 1.16; O -0.19 0.31 2.92; In 1.76 2.40 -0.62; Zn 3.19 -0.50 0.25; In -1.79 2.23 -1.66; O -0.10 3.23 -0.86; O 0.28 -0.82 -3.27; O 2.58 -1.37 1.79; O 1.53 2.63 1.63; O 1.79 1.52 -2.54", "imaginary_wavenumber_cm⁻¹": 83}, "end": {"metals_about_the_emptied_site": "In3Zn2"}, "end_over_the_start_eV": {"r²SCAN": -0.93, "HSE06": -0.95, "DD-PBE0": -0.95, "HISS": -0.99, "HSE06, relaxed": -0.94}, "barrier_eV": {"r²SCAN": 0.42, "HSE06": 0.44, "DD-PBE0": 0.44, "HISS": 0.52, "HSE06, relaxed": 0.45}, "barrier's_range_across_methods": {"eV": 0.1, "percent_of_their_mean": 23}, "zero-point_change_eV": -0.03, "rates": {"100 °C": {"prefactor_THz": 5.3, "log10_of_the_rate_per_second": {"r²SCAN": 7.1, "HSE06": 6.7, "DD-PBE0": 6.7, "HISS": 5.7, "HSE06, relaxed": 6.7}, "range_in_decades": 1.4}, "250 °C": {"prefactor_THz": 4.7, "log10_of_the_rate_per_second": {"r²SCAN": 8.6, "HSE06": 8.4, "DD-PBE0": 8.4, "HISS": 7.6, "HSE06, relaxed": 8.4}, "range_in_decades": 1.0}, "400 °C": {"prefactor_THz": 4.5, "log10_of_the_rate_per_second": {"r²SCAN": 9.5, "HSE06": 9.3, "DD-PBE0": 9.3, "HISS": 8.7, "HSE06, relaxed": 9.3}, "range_in_decades": 0.8}}}, {"hop": "the vacancy moves", "saddles_on_the_way": 3, "film's_change": {"furthest_move": "O by 2.58 Å", "move_over_0.5_Å": "6 O, 1 Zn and 1 In", "bonds_broken": "4 In–O", "bonds_made": "4 In–O and 2 Zn–O"}, "saddle": {"its_unstable_mode_moves_most": "O", "moving_O's_metals": "In at 2.04 Å (5 O), In at 2.07 Å (6 O)", "atoms_within_3.5_Å_of_the_moving_O_xyz": "O 0.00 0.00 0.00; In 1.70 1.07 0.35; In -0.72 -1.72 -0.90; O 0.82 -1.00 -2.36; O -0.93 -2.19 1.40; In 0.12 1.24 -2.49; In 0.42 -1.23 2.58; O 0.58 2.81 0.51; O -2.47 0.92 1.45; O 1.54 0.52 2.55; Zn -2.53 -1.01 1.41; O 2.13 1.39 -1.79; In -1.37 2.71 1.39; O -3.09 -1.34 -0.45", "imaginary_wavenumber_cm⁻¹": 161}, "end": {"metals_about_the_emptied_site": "In3"}, "end_over_the_start_eV": {"r²SCAN": -1.41, "HSE06": -1.34, "DD-PBE0": -1.34, "HISS": -1.26, "HSE06, relaxed": -1.34}, "barrier_eV": {"r²SCAN": 0.47, "HSE06": 0.48, "DD-PBE0": 0.48, "HISS": 0.6, "HSE06, relaxed": 0.48}, "barrier's_range_across_methods": {"eV": 0.13, "percent_of_their_mean": 27}, "zero-point_change_eV": -0.05, "rates": {"100 °C": {"prefactor_THz": 64.0, "log10_of_the_rate_per_second": {"r²SCAN": 7.5, "HSE06": 7.3, "DD-PBE0": 7.3, "HISS": 5.7, "HSE06, relaxed": 7.4}, "range_in_decades": 1.8}, "250 °C": {"prefactor_THz": 55.0, "log10_of_the_rate_per_second": {"r²SCAN": 9.3, "HSE06": 9.1, "DD-PBE0": 9.1, "HISS": 8.0, "HSE06, relaxed": 9.1}, "range_in_decades": 1.3}, "400 °C": {"prefactor_THz": 52.0, "log10_of_the_rate_per_second": {"r²SCAN": 10.2, "HSE06": 10.1, "DD-PBE0": 10.1, "HISS": 9.2, "HSE06, relaxed": 10.1}, "range_in_decades": 1.0}}}, {"hop": "the vacancy moves", "saddles_on_the_way": 3, "film's_change": {"furthest_move": "O by 2.10 Å", "move_over_0.5_Å": "4 O and 3 Zn", "bonds_broken": "4 In–O and 3 Zn–O", "bonds_made": "2 In–O and 5 Zn–O"}, "saddle": {"its_unstable_mode_moves_most": "O", "moving_O's_metals": "In at 2.05 Å (5 O), In at 2.17 Å (5 O), In at 2.45 Å (6 O)", "atoms_within_3.5_Å_of_the_moving_O_xyz": "O 0.00 0.00 0.00; In 0.21 0.91 1.82; In -0.53 0.43 -2.06; In -1.34 -2.02 0.37; O -0.87 -1.62 -1.76; Zn -2.43 1.26 0.10; O 1.74 -0.82 2.01; In 2.75 -0.41 -0.18; O -0.34 2.53 -1.64; O -2.04 1.08 1.99; O 1.36 2.63 1.44; Zn 0.61 -2.94 -1.48; O 0.34 -3.36 0.60", "imaginary_wavenumber_cm⁻¹": 166}, "end": {"metals_about_the_emptied_site": "In3Zn"}, "end_over_the_start_eV": {"r²SCAN": -0.79, "HSE06": -0.72, "DD-PBE0": -0.73, "HISS": -0.68, "HSE06, relaxed": -0.73}, "barrier_eV": {"r²SCAN": 0.51, "HSE06": 0.63, "DD-PBE0": 0.63, "HISS": 0.91, "HSE06, relaxed": 0.63}, "barrier's_range_across_methods": {"eV": 0.4, "percent_of_their_mean": 61}, "zero-point_change_eV": -0.11, "rates": {"100 °C": {"prefactor_THz": 750.0, "log10_of_the_rate_per_second": {"r²SCAN": 8.0, "HSE06": 6.4, "DD-PBE0": 6.4, "HISS": 2.6, "HSE06, relaxed": 6.4}, "range_in_decades": 5.4}, "250 °C": {"prefactor_THz": 510.0, "log10_of_the_rate_per_second": {"r²SCAN": 9.8, "HSE06": 8.7, "DD-PBE0": 8.7, "HISS": 5.9, "HSE06, relaxed": 8.7}, "range_in_decades": 3.9}, "400 °C": {"prefactor_THz": 430.0, "log10_of_the_rate_per_second": {"r²SCAN": 10.8, "HSE06": 9.9, "DD-PBE0": 9.9, "HISS": 7.8, "HSE06, relaxed": 9.9}, "range_in_decades": 3.0}}}]}, {"charge": "0", "start": {"vacant_O_site_in_the_perfect_film": {"its_metals_(and_how_many_O_each_has)": "In at 2.09 Å (5 O), In at 2.13 Å (5 O), In at 2.25 Å (5 O), In at 2.26 Å (6 O)", "Bader_charge_e": -1.28, "electron's_potential_energy_over_the_mean_at_O_eV": -0.59}, "trapped_electrons": {"of_the_highest_filled_level": "In with 3 O has 22% (and gains 0.81 e), In with 5 O has 5% (and gains 0.19 e)", "closest_of_those_metals": "In–In at 3.23 Å, against 3.70 in the perfect film"}}, "search": "13 relaxations at neighbouring places, 17 NEBs and 17 saddles", "ionising": "It can give electrons to the conduction band. In r²SCAN the lowest such way found has its top 0.68 eV over the start. That is only an upper bound, and has no rate, since the band lies well over its true edge at this k-point. That way is lower than any hop that was found at this charge, so in r²SCAN it would probably ionise first.", "hops": [{"hop": "the vacancy moves", "saddles_on_the_way": 2, "film's_change": {"furthest_move": "O by 3.67 Å", "move_over_0.5_Å": "1 O, 2 In and 1 Zn", "bonds_broken": "3 In–O and 2 Zn–O", "bonds_made": "5 In–O and 1 Zn–O"}, "saddle": {"its_unstable_mode_moves_most": "O", "moving_O's_metals": "In at 2.02 Å (3 O), In at 2.14 Å (5 O), In at 2.19 Å (5 O)", "atoms_within_3.5_Å_of_the_moving_O_xyz": "O 0.00 0.00 0.00; In 1.15 1.43 -0.86; In -1.17 1.14 1.37; In 0.16 -2.02 0.84; O -0.12 -0.59 2.47; O 0.50 -2.38 -1.21; O -2.76 0.72 0.09; O 2.26 1.83 0.97; Zn -1.33 -2.34 -1.62; O -1.79 -2.58 0.45; In 1.82 0.26 2.77; O 1.83 0.84 -2.73; In -2.51 1.02 -2.15; O -0.44 3.12 1.45", "imaginary_wavenumber_cm⁻¹": 37}, "end": {"trapped_electrons": {"of_the_highest_filled_level": "Zn with 3 O has 14% (and gains 0.36 e), In with 4 O has 12% (and gains 0.49 e)", "closest_of_those_metals": "Zn–In at 2.65 Å, against 2.93 in the perfect film"}, "metals_about_the_emptied_site": "In3Zn"}, "end_over_the_start_eV": {"r²SCAN": 0.28, "HSE06": 0.24, "DD-PBE0": 0.25, "HISS": 0.24}, "barrier_eV": {"r²SCAN": 2.87, "HSE06": 2.66, "DD-PBE0": 2.68, "HISS": 2.49}, "barrier's_range_across_methods": {"eV": 0.38, "percent_of_their_mean": 14}, "zero-point_change_eV": 0.06, "rates": {"100 °C": {"prefactor_THz": 8.7, "log10_of_the_rate_per_second": {"r²SCAN": -25.9, "HSE06": -23.0, "DD-PBE0": -23.2, "HISS": -20.7}, "range_in_decades": 5.2}, "250 °C": {"prefactor_THz": 14.0, "log10_of_the_rate_per_second": {"r²SCAN": -14.5, "HSE06": -12.5, "DD-PBE0": -12.6, "HISS": -10.9}, "range_in_decades": 3.7}, "400 °C": {"prefactor_THz": 16.0, "log10_of_the_rate_per_second": {"r²SCAN": -8.3, "HSE06": -6.7, "DD-PBE0": -6.8, "HISS": -5.4}, "range_in_decades": 2.9}}, "notes": ["At the saddle, a run in relaxed HSE06 failed.", "At the end, relaxing in HSE06 led to another structure, with a move of 0.5 Å, so that has no value."]}]}], "note_on_the_runs": "A run of rough relaxations has up to four, with the time of all and the steps of the longest.", "run_times": ["rough r²SCAN relaxations of a search, in our DFT code, 7 runs (161 atoms): 107 to 393 s each on 8 vCPUs (AMD EPYC).", "rough r²SCAN bands, with their saddles and descents, in our DFT code, 44 runs (161 atoms): 180 to 1,863 s each on 8 vCPUs (AMD EPYC, Intel Xeon).", "r²SCAN saddle search and single point, in our DFT code, 5 runs (161 atoms): 217 to 344 s each on 8 vCPUs (AMD EPYC).", "single points in HSE06, DD-PBE0, HISS, with the search for lower states, in our DFT code, 8 runs (161 atoms): 35 to 101 s each on one H200.", "HSE06 saddle search and single point, in our DFT code, 3 runs (161 atoms): 25 to 29 s each on one H200.", "r²SCAN relaxation and single point, in our DFT code, 4 runs (161 atoms): 205 to 262 s each on 8 vCPUs (AMD EPYC).", "HSE06 relaxation and single point, in our DFT code, 4 runs (161 atoms): 18 to 29 s each on one H200.", "the whole cell's rough r²SCAN force constants, by finite differences, in our DFT code, 6 runs (161 atoms): 163 to 199 s each on one H200."]}